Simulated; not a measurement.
{"material": "P4₂/ncm AuI(001) on Fm-3m BaS(100)", "family": "junctions of semiconductors and insulators", "design": {"substrate": "BaS", "film": "AuI", "fit": 1}, "method": "One abrupt interface between two stoichiometric slabs in vacuum, at 0 K, with the film strained to the substrate. Indices are on the axes of each space group's standard setting. Each crystal was relaxed beforehand in r²SCAN+rVV10 in VASP. The learned potential PET-MAD ranked its faces and endings, and with D3 chose the arrangement, and but for magnetic metals and some other magnets set the film's thinning and inner displacements and each slab's far face, which DFT holds as they are. r²SCAN+rVV10 in our DFT code (PAW, 480 eV, dipole correction) relaxed up to 6 Å on each side of the interface, and the same atoms of each slab alone, for up to three pairs of endings. The values are those of the pair with the highest work of separation less the cost of its two cuts, which is the potential's less what the bare slabs gain in DFT. Band edges are those of the unstrained bulk crystals in HSE06, plus any spin–orbit shift from r²SCAN in VASP, lined up by the atoms' potentials in each slab's middle, and followed to the interface along any field there.", "check_against_measurements": {"summary": "The valence offsets were compared with published measurements on 103 pairs, whatever face was measured, and the conduction offsets on 40, many of them derived from measured gaps. They were 0.91 and 0.93 eV off (root mean square). Half of the valence offsets were within 0.38 eV, but 19 missed by over 1 eV, and the worst by 3.9 eV. Sorted afterwards, those with a face that is said to be made neutral by a partly filled plane, or with a warning of a field, did no better than predicting no change, and those with a gap of over 6 eV were about 1.2 eV off. The work and the dipole are unchecked. About a fifth of the library was added after this comparison: most of its magnets, ordered alloys and semimetals, every crystal of over 24 atoms, and those with Pr, Nd or a noble gas.", "properties": {"valence offset": {"bar": "missed, with a mean error in a change of 0.92 eV, against a bar of 0.35 and 1.76 for predicting no change", "least_change_taken_as_resolved": "0.95 eV"}, "conduction offset": {"bar": "missed, with a mean error in a change of 0.70 eV, against a bar of 0.35 and 1.42 for predicting no change", "least_change_taken_as_resolved": "0.95 eV"}}}, "known_limit": "Our DFT code often warns that a k-mesh, which is shifted off Γ, lacks the crystal's symmetry. For 107 bulk crystals with that warning, the HSE06 gaps were within 0.1 eV of VASP's. Its effect on the slabs is untested.", "warnings": ["Nothing tests how far the two crystals would react in time, or whether this interface could be grown. Other faces, endings or oxygen contents can give very different values."], "substrate": {"formula": "BaS", "space_group": "Fm-3m", "lattice_lengths_A": [6.388, 6.388, 6.388], "face": "(100)", "cells_in_the_ending": 1, "outer_planes_before_relaxing": "BaS, BaS at 3.2 Å", "on_the_relaxed_bare_face": "each element's outermost atom lies at a depth of 0.0 Å for Ba and 0.0 Å for S", "hse06_gap_eV": 3.07, "r2scan_rvv10_gap_without_spin_orbit_coupling_eV": 2.5, "spin_orbit_coupling_included": true, "bare_ionisation_energy_eV": 4.93, "bare_electron_affinity_eV": 1.86}, "film": {"formula": "AuI", "space_group": "P4_2/ncm", "lattice_lengths_A": [4.278, 4.278, 13.999], "face": "(001)", "cells_in_the_ending": 1, "outer_planes_before_relaxing": "I, Au₂ at 2.1 Å", "on_the_relaxed_bare_face": "each element's outermost atom lies at a depth of 0.0 Å for I and 2.2 Å for Au", "note": "The lattice lengths are the unstrained crystal's, and the bare levels the strained film's.", "hse06_gap_eV": 2.1, "r2scan_rvv10_gap_without_spin_orbit_coupling_eV": 1.67, "spin_orbit_coupling_included": true, "bare_ionisation_energy_eV": 5.14, "bare_electron_affinity_eV": 3.04}, "fit": "9 cells of AuI(001) on 8 of BaS(100), with [010] along [001], in 163.2 Å² and 204 atoms; the film is strained by −0.4% and −0.4% in the plane and +0.6% along its normal", "values": {"valence_offset_eV": 0.14, "conduction_offset_eV": -0.83, "work_of_separation_J_per_m2": 0.28, "shortest_distance_across_A": 3.39, "interface_dipole_eV": 0.35, "alignment": "between types I and II, as the two valence edges are nearly level"}, "standard_errors": {}, "definitions": {"valence_offset_eV": "The film's valence edge less the substrate's.", "conduction_offset_eV": "The film's conduction edge less the substrate's.", "work_of_separation_J_per_m2": "The energy to part the interface into two relaxed slabs, with the film still strained.", "shortest_distance_across_A": "The shortest distance between an atom of the substrate and one of the film.", "interface_dipole_eV": "How far joining raises the film's levels against the substrate's, from where a common vacuum level puts them."}, "search": ["the learned potential PET-MAD, with D3's dispersion, relaxed 32 placings, and has a work of separation of 0.37 J/m² for this one", "BaS ends, before relaxing and in one cell of its face, in BaS, BaS at 3.2 Å", "AuI ends, before relaxing and in one cell of its face, in I, Au₂ at 2.1 Å"], "other_endings": [], "bonding": "shortest distance across 3.39 Å (I–S, the film's atom first); contacts within 1.17 times their covalent radii and 0.7 Å of both atoms' shortest: I–Ba 6.1 per nm² at 3.65–4.07 Å", "structure": {"cell_A": [[9.034, 9.034, 0.0], [-9.034, 9.034, 0.0], [0.0, 0.0, 51.2]], "symbols": "Ba S Ba S Ba S Ba S Ba S Ba S Ba S Ba S Ba S Ba S Ba S Ba S Ba S Ba S Ba S Ba S Ba S Ba S Ba S Ba S Ba S Ba S Ba S Ba S Ba S Ba S Ba S Ba S Ba S Ba S Ba S Ba S Ba S Ba S Ba S Ba S Ba S Ba S Ba S Ba S Ba S Ba S Ba S Ba S Ba S Ba S Ba S Ba S I Au Au I I Au Au I I Au Au I I Au Au I I Au Au I I Au Au I I Au Au I I Au Au I I Au Au I I Au Au I I Au Au I I Au Au I I Au Au I I Au Au I I Au Au I I Au Au I I Au Au I I Au Au I I Au Au I I Au Au I I Au Au I I Au Au I I Au Au I I Au Au I I Au Au I I Au Au I I Au Au I", "substrate_atoms": 96, "positions_from_the_learned_potential_A": [[-2.26, 6.78, 6.72], [-4.51, 4.52, 6.73], [-4.51, 4.52, 9.86], [-2.26, 6.78, 9.86], [-2.26, 6.78, 13.07], [-4.52, 4.52, 13.07], [-4.52, 4.52, 16.27], [-2.26, 6.78, 16.27], [-2.27, 6.77, 19.49], [-4.52, 4.52, 19.48], [4.51, 13.54, 22.73], [-2.24, 6.78, 22.57], [-2.26, 11.29, 6.72], [-4.51, 9.04, 6.73], [-4.51, 9.04, 9.86], [-2.26, 11.3, 9.86], [-2.26, 11.29, 13.07], [-4.52, 9.03, 13.07], [-4.52, 9.03, 16.27], [-2.26, 11.29, 16.27], [-2.27, 11.29, 19.5], [-4.52, 9.04, 19.5], [-4.51, 9.03, 22.78], [-2.25, 11.3, 22.58], [-6.77, 11.29, 6.72], [-9.03, 9.04, 6.73], [0.0, 0.0, 9.86], [2.26, 2.26, 9.86], [2.26, 2.26, 13.07], [0.0, 0.0, 13.07], [0.0, 0.0, 16.27], [2.26, 2.26, 16.27], [-6.78, 11.28, 19.51], [-0.0, 0.0, 19.5], [9.02, 9.03, 22.77], [2.26, 2.27, 22.59], [2.26, 6.78, 6.72], [0.0, 4.52, 6.73], [0.0, 4.52, 9.86], [2.26, 6.78, 9.86], [2.26, 6.78, 13.07], [0.0, 4.52, 13.07], [0.0, 4.52, 16.27], [2.26, 6.78, 16.27], [2.26, 6.76, 19.45], [-0.0, 4.52, 19.47], [0.02, 4.53, 22.69], [2.26, 6.8, 22.49], [2.26, 11.29, 6.72], [0.0, 9.04, 6.73], [0.0, 9.04, 9.86], [2.26, 11.3, 9.86], [2.26, 11.29, 13.07], [0.0, 9.03, 13.07], [0.0, 9.03, 16.27], [2.26, 11.29, 16.27], [2.26, 11.31, 19.46], [-0.0, 9.04, 19.43], [0.02, 9.03, 22.59], [2.26, 11.28, 22.52], [-6.77, 6.78, 6.72], [0.0, 13.55, 6.73], [0.0, 13.56, 9.86], [-6.77, 6.78, 9.86], [2.26, 15.81, 13.07], [0.0, 13.55, 13.07], [0.0, 13.55, 16.27], [2.26, 15.81, 16.27], [-6.78, 6.78, 19.52], [-0.0, 13.55, 19.48], [0.01, 13.54, 22.74], [2.26, 15.81, 22.61], [-2.26, 15.81, 6.72], [-4.51, 13.55, 6.73], [4.52, 4.52, 9.86], [6.78, 6.78, 9.86], [-2.26, 15.81, 13.07], [4.52, 4.52, 13.07], [4.52, 4.52, 16.27], [-2.26, 15.81, 16.27], [-2.25, 15.8, 19.49], [4.52, 4.52, 19.47], [4.5, 4.53, 22.69], [6.76, 6.79, 22.56], [-2.26, 2.26, 6.72], [4.52, 9.04, 6.73], [4.52, 9.04, 9.86], [-2.26, 2.26, 9.86], [6.78, 11.29, 13.07], [4.52, 9.03, 13.07], [4.52, 9.03, 16.27], [6.78, 11.29, 16.27], [-2.25, 2.26, 19.5], [4.52, 9.04, 19.43], [4.5, 9.03, 22.59], [6.77, 11.3, 22.58], [-0.78, 6.26, 44.48], [-0.78, 4.76, 42.3], [2.23, 4.75, 42.3], [-0.78, 3.25, 40.14], [-0.78, 6.26, 37.4], [0.73, 3.25, 35.25], [0.73, 6.26, 35.24], [-0.77, 3.24, 33.09], [-0.74, 6.19, 30.4], [-0.76, 4.67, 28.23], [2.23, 4.67, 28.17], [-0.92, 3.17, 26.04], [2.23, 9.27, 44.48], [2.23, 7.77, 42.3], [5.24, 7.76, 42.3], [2.23, 6.26, 40.14], [2.23, 9.27, 37.4], [3.74, 6.26, 35.25], [3.74, 9.27, 35.24], [2.24, 6.25, 33.09], [2.24, 9.25, 30.22], [2.23, 7.62, 28.16], [5.22, 7.68, 28.25], [2.24, 6.12, 25.93], [5.24, 12.28, 44.48], [5.24, 10.78, 42.3], [-0.78, 1.74, 42.3], [5.25, 9.27, 40.14], [5.24, 12.29, 37.4], [6.75, 9.27, 35.25], [-2.28, 3.25, 35.24], [5.25, 9.26, 33.09], [5.22, 12.32, 30.4], [5.22, 10.81, 28.25], [-0.77, 1.71, 28.26], [5.29, 9.25, 26.12], [2.23, 3.25, 44.48], [-6.8, 10.78, 42.3], [-3.79, 10.78, 42.3], [-6.8, 9.27, 40.14], [2.23, 3.25, 37.4], [-5.3, 9.27, 35.25], [-5.29, 12.28, 35.24], [-6.8, 9.26, 33.09], [2.23, 3.16, 30.34], [-6.8, 10.72, 28.15], [-3.8, 10.74, 28.26], [-6.8, 9.24, 25.93], [5.24, 6.26, 44.48], [-3.79, 13.79, 42.3], [-0.78, 13.79, 42.3], [-3.79, 12.28, 40.14], [5.24, 6.26, 37.4], [-2.28, 12.28, 35.25], [-2.28, 15.29, 35.24], [-3.79, 12.27, 33.09], [5.21, 6.18, 30.41], [-3.8, 13.7, 28.23], [-0.76, 13.83, 28.22], [-3.65, 12.2, 26.04], [8.25, 9.27, 44.48], [-0.78, 16.8, 42.3], [-6.8, 7.76, 42.3], [-0.78, 15.29, 40.14], [8.26, 9.27, 37.4], [0.73, 15.29, 35.25], [-8.31, 9.27, 35.24], [-0.77, 15.28, 33.09], [8.23, 9.23, 30.41], [-0.77, 16.76, 28.24], [-6.8, 7.76, 28.14], [-0.91, 15.31, 26.01], [-3.8, 9.27, 44.48], [-3.79, 7.77, 42.3], [-0.78, 7.76, 42.3], [-3.79, 6.26, 40.14], [-3.79, 9.27, 37.4], [-2.28, 6.26, 35.25], [-2.28, 9.27, 35.24], [-3.79, 6.25, 33.09], [-3.77, 9.23, 30.42], [-3.8, 7.73, 28.25], [-0.75, 7.69, 28.24], [-3.66, 6.28, 26.01], [-0.78, 12.28, 44.48], [-0.78, 10.78, 42.3], [2.23, 10.78, 42.3], [-0.78, 9.27, 40.14], [-0.78, 12.29, 37.4], [0.73, 9.27, 35.25], [0.73, 12.28, 35.24], [-0.77, 9.26, 33.09], [-0.75, 12.31, 30.39], [-0.75, 10.8, 28.24], [2.23, 10.87, 28.14], [-0.83, 9.24, 26.11], [2.23, 15.29, 44.48], [2.23, 13.79, 42.3], [-3.79, 4.75, 42.3], [2.23, 12.28, 40.14], [2.23, 15.3, 37.4], [3.74, 12.28, 35.25], [-5.29, 6.26, 35.24], [2.24, 12.27, 33.09], [2.23, 15.3, 30.33], [2.23, 13.82, 28.14], [-3.81, 4.8, 28.23], [2.24, 12.36, 25.91]], "relaxed_positions_A": [[-2.26, 6.78, 6.72], [-4.51, 4.52, 6.73], [-4.51, 4.52, 9.86], [-2.26, 6.78, 9.86], [-2.26, 6.78, 13.07], [-4.52, 4.52, 13.07], [-4.52, 4.52, 16.27], [-2.26, 6.78, 16.27], [-2.27, 6.77, 19.48], [-4.52, 4.52, 19.5], [4.51, 13.55, 22.68], [-2.25, 6.78, 22.62], [-2.26, 11.29, 6.72], [-4.51, 9.04, 6.73], [-4.51, 9.04, 9.86], [-2.26, 11.3, 9.86], [-2.26, 11.29, 13.07], [-4.52, 9.03, 13.07], [-4.52, 9.03, 16.27], [-2.26, 11.29, 16.27], [-2.27, 11.3, 19.48], [-4.51, 9.04, 19.51], [-4.51, 9.04, 22.71], [-2.26, 11.3, 22.62], [-6.77, 11.29, 6.72], [-9.03, 9.04, 6.73], [0.0, 0.0, 9.86], [2.26, 2.26, 9.86], [2.26, 2.26, 13.07], [0.0, 0.0, 13.07], [0.0, 0.0, 16.27], [2.26, 2.26, 16.27], [-6.78, 11.28, 19.49], [-0.0, 0.0, 19.51], [9.03, 9.04, 22.7], [2.26, 2.26, 22.63], [2.26, 6.78, 6.72], [0.0, 4.52, 6.73], [0.0, 4.52, 9.86], [2.26, 6.78, 9.86], [2.26, 6.78, 13.07], [0.0, 4.52, 13.07], [0.0, 4.52, 16.27], [2.26, 6.78, 16.27], [2.26, 6.77, 19.44], [0.0, 4.52, 19.49], [0.01, 4.53, 22.65], [2.26, 6.79, 22.54], [2.26, 11.29, 6.72], [0.0, 9.04, 6.73], [0.0, 9.04, 9.86], [2.26, 11.3, 9.86], [2.26, 11.29, 13.07], [0.0, 9.03, 13.07], [0.0, 9.03, 16.27], [2.26, 11.29, 16.27], [2.26, 11.31, 19.45], [-0.0, 9.04, 19.46], [0.0, 9.04, 22.57], [2.26, 11.29, 22.57], [-6.77, 6.78, 6.72], [0.0, 13.55, 6.73], [0.0, 13.56, 9.86], [-6.77, 6.78, 9.86], [2.26, 15.81, 13.07], [0.0, 13.55, 13.07], [0.0, 13.55, 16.27], [2.26, 15.81, 16.27], [-6.78, 6.78, 19.5], [-0.0, 13.55, 19.5], [0.01, 13.55, 22.68], [2.26, 15.82, 22.64], [-2.26, 15.81, 6.72], [-4.51, 13.55, 6.73], [4.52, 4.52, 9.86], [6.78, 6.78, 9.86], [-2.26, 15.81, 13.07], [4.52, 4.52, 13.07], [4.52, 4.52, 16.27], [-2.26, 15.81, 16.27], [-2.25, 15.81, 19.48], [4.52, 4.52, 19.49], [4.5, 4.53, 22.65], [6.77, 6.78, 22.61], [-2.26, 2.26, 6.72], [4.52, 9.04, 6.73], [4.52, 9.04, 9.86], [-2.26, 2.26, 9.86], [6.78, 11.29, 13.07], [4.52, 9.03, 13.07], [4.52, 9.03, 16.27], [6.78, 11.29, 16.27], [-2.25, 2.26, 19.48], [4.52, 9.04, 19.46], [4.51, 9.04, 22.57], [6.77, 11.3, 22.62], [-0.79, 6.24, 44.45], [-0.79, 4.73, 42.28], [2.23, 4.73, 42.28], [-0.78, 3.23, 40.11], [-0.78, 6.24, 37.37], [0.72, 3.22, 35.22], [0.72, 6.24, 35.22], [-0.78, 3.22, 33.06], [-0.74, 6.14, 30.35], [-0.76, 4.62, 28.18], [2.23, 4.64, 28.09], [-0.98, 3.13, 26.0], [2.22, 9.25, 44.45], [2.23, 7.75, 42.28], [5.24, 7.74, 42.28], [2.23, 6.24, 40.11], [2.23, 9.25, 37.37], [3.73, 6.24, 35.22], [3.73, 9.25, 35.22], [2.23, 6.23, 33.06], [2.23, 9.25, 30.09], [2.23, 7.48, 28.13], [5.2, 7.62, 28.21], [2.24, 6.07, 25.85], [5.23, 12.26, 44.45], [5.24, 10.76, 42.28], [-0.78, 1.72, 42.28], [5.24, 9.25, 40.11], [5.24, 12.26, 37.37], [6.74, 9.25, 35.22], [-2.29, 3.23, 35.22], [5.24, 9.24, 33.06], [5.21, 12.36, 30.35], [5.2, 10.86, 28.21], [-0.78, 1.71, 28.22], [5.23, 9.24, 26.15], [2.22, 3.23, 44.45], [-6.81, 10.76, 42.28], [-3.79, 10.75, 42.28], [-6.8, 9.25, 40.11], [2.23, 3.23, 37.37], [-5.3, 9.25, 35.22], [-5.3, 12.26, 35.22], [-6.8, 9.24, 33.06], [2.23, 3.14, 30.28], [-6.8, 10.72, 28.08], [-3.79, 10.74, 28.22], [-6.8, 9.25, 25.89], [5.23, 6.24, 44.45], [-3.8, 13.77, 42.28], [-0.78, 13.76, 42.28], [-3.79, 12.26, 40.11], [5.24, 6.24, 37.37], [-2.29, 12.26, 35.22], [-2.29, 15.27, 35.22], [-3.79, 12.25, 33.06], [5.21, 6.13, 30.36], [-3.81, 13.65, 28.18], [-0.75, 13.87, 28.17], [-3.58, 12.16, 26.0], [8.24, 9.25, 44.45], [-0.79, 16.78, 42.28], [-6.81, 7.74, 42.28], [-0.78, 15.27, 40.11], [8.25, 9.25, 37.37], [0.72, 15.27, 35.22], [-8.31, 9.25, 35.22], [-0.78, 15.26, 33.06], [8.22, 9.23, 30.36], [-0.77, 16.75, 28.21], [-6.8, 7.76, 28.07], [-0.99, 15.34, 25.96], [-3.8, 9.25, 44.45], [-3.8, 7.75, 42.28], [-0.78, 7.74, 42.28], [-3.79, 6.24, 40.11], [-3.79, 9.25, 37.37], [-2.29, 6.24, 35.22], [-2.29, 9.25, 35.22], [-3.79, 6.23, 33.06], [-3.76, 9.23, 30.37], [-3.8, 7.72, 28.21], [-0.74, 7.63, 28.2], [-3.58, 6.31, 25.97], [-0.79, 12.26, 44.45], [-0.79, 10.76, 42.28], [2.23, 10.75, 42.28], [-0.78, 9.25, 40.11], [-0.78, 12.26, 37.37], [0.72, 9.25, 35.22], [0.72, 12.26, 35.22], [-0.78, 9.24, 33.06], [-0.74, 12.35, 30.35], [-0.73, 10.86, 28.2], [2.23, 10.98, 28.12], [-0.76, 9.24, 26.14], [2.22, 15.27, 44.45], [2.23, 13.77, 42.28], [-3.79, 4.73, 42.28], [2.23, 12.26, 40.11], [2.23, 15.27, 37.37], [3.73, 12.26, 35.22], [-5.3, 6.24, 35.22], [2.23, 12.25, 33.06], [2.23, 15.33, 30.28], [2.23, 13.86, 28.07], [-3.82, 4.84, 28.18], [2.24, 12.4, 25.85]], "largest_force_eV_per_A": 0.042}, "run_times": ["structure search with the learned potential PET-MAD and D3 (204 atoms): 156 s on 16 vCPUs (Intel Xeon).", "r²SCAN+rVV10 potentials and edges of a bulk crystal in our DFT code, 2 runs (2 to 8 atoms): 5 s each on 16 vCPUs (AMD EPYC).", "HSE06 band edges of a bulk crystal in our DFT code, 2 runs (2 to 8 atoms): 8 to 18 s each on 16 vCPUs (AMD EPYC).", "r²SCAN+rVV10 relaxation of a slab in our DFT code, 3 runs (96 to 204 atoms): 59 to 1,547 s each on 16 vCPUs (AMD EPYC, Intel Xeon).", "r²SCAN+rVV10 single point of a slab in our DFT code, 3 runs (96 to 204 atoms): 45 to 485 s each on 16 vCPUs (AMD EPYC)."]}